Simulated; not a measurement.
{"material": "P6₄22 TaSi₂(10-11) on I4/mmm Ca₄As₂O(101)", "family": "metals on semiconductors and insulators", "design": {"substrate": "Ca4As2O", "film": "TaSi2", "fit": 1}, "method": "One abrupt interface between two stoichiometric slabs in vacuum, at 0 K, with the film strained to the substrate. Each crystal was relaxed beforehand in r²SCAN+rVV10 in VASP. The learned potential PET-MAD ranked its faces and endings, and with D3 chose the arrangement, and but for a ferromagnet set the film's thinning and inner displacements and each slab's far face, which DFT holds as they are. r²SCAN+rVV10 in our DFT code (PAW, 480 eV, dipole correction) relaxed up to 6 Å on each side of the interface, and the same atoms of each slab alone, for up to three pairs of endings. The values are those of the pair with the highest work of separation less what its two cuts cost in the potential. Band edges are those of the unstrained bulk crystals in HSE06, plus any spin–orbit shift from r²SCAN in VASP, lined up by the atoms' potentials in each slab's middle, and followed to the interface along any field there.", "check_against_measurements": {"summary": "The barriers were compared with published measurements on 249 pairs, whatever face was measured and with a pair's two barriers related by its measured gap, and were 0.45 eV off for electrons and 0.53 for holes (root mean square), with the largest misses on wide gaps. Their differences between two substrates under one metal beat predicting none, though for electrons only narrowly without the gaps of over 5 eV, but those between two metals on one substrate didn't: they were 0.44 eV off against 0.38, though 70% of those measured at 0.2 eV or more had the right sign. The works were compared with those of 62 pairs, mostly from liquid drops on ceramics or glass and then raised by 28% (the median by which the solid metals' calculated surface energies exceed their liquids' measured surface tensions), and were 0.76 J/m² too high on average, most of all on nitrides, SiC and diamond, and their differences were worse than predicting none (1.04 against 0.54 J/m²). The dipole is unchecked. Where two metals' barriers were calculated to differ by 0.65 eV or more, the measured difference was typically a third of that, so a ranking of metals is the calculation's, and may not hold in real contacts. The 25 electron barriers that were calculated at 0.6 eV or less, with 1.5 eV or more for holes, were 0.5 eV too low on average. About a fifth of the library was added after this comparison: most of its magnets, ordered alloys and semimetals, every crystal of over 24 atoms, and those with Pr, Nd or a noble gas. Eleven electron barriers with those metals, seven of them Cr's, were then 0.77 eV off, or 0.43 without Cr on BN, which was 2.2 eV too low. Three more were stopped unfinished.", "properties": {"electron barrier": {"bar": "missed, with an error in a change of substrate of 0.63 eV, against a bar of 0.40 and 1.31 for predicting no change", "least_change_taken_as_resolved": "0.65 eV"}, "hole barrier": {"bar": "missed, with an error in a change of substrate of 0.80 eV, against a bar of 0.40 and 1.71 for predicting no change", "least_change_taken_as_resolved": "0.8 eV"}}, "failed": {"a barrier's change between two metals on one substrate": "an error of 0.44 eV, against a bar of 0.40 and 0.38 for predicting no change", "work of separation": "an error in a change of 1.04 J/m², against a bar of 0.45 and 0.54 for predicting no change"}}, "known_limit": "Against measurements of liquid metals on crystals with a gap, this method's works of separation did worse than predicting no change. They are those of ideal, clean faces, and can be many times the measured ones, above all on diamond, SiC and nitrides. Where a line on other endings gives only their values, their warnings weren't printed. Such an ending may have a field, charge in its bands, next to no gap or rearranged atoms, as about half of those in a test of junctions did. Our DFT code often warns that a k-mesh, which is shifted off Γ, lacks the crystal's symmetry. For 107 bulk crystals with that warning, the HSE06 gaps were within 0.1 eV of VASP's. Its effect on the slabs is untested.", "warnings": ["Nothing tests whether the two crystals would react, or whether this interface could be grown. Other faces, endings or oxygen contents can give very different values."], "substrate": {"formula": "Ca4As2O", "space_group": "I4/mmm", "lattice_lengths_A": [4.53, 4.53, 15.358], "face": "(101)", "cells_in_the_ending": 1, "outer_planes_before_relaxing": "Ca, As at 0.8 Å, Ca at 1.4 Å, As at 2.0 Å", "hse06_gap_eV": 1.86, "spin_orbit_coupling_included": true, "bare_ionisation_energy_eV": 3.29, "bare_electron_affinity_eV": 1.43}, "film": {"formula": "TaSi2", "space_group": "P6_422", "lattice_lengths_A": [4.767, 4.767, 6.553], "face": "(10-11)", "cells_in_the_ending": 1, "outer_planes_before_relaxing": "Si, TaSi at 0.5 Å, Ta at 1.1 Å, TaSi at 1.7 Å", "bare_work_function_eV": 4.63}, "fit": "1 cell of TaSi₂(10-11) on 1 of Ca₄As₂O(101), with [1-210] along [010], in 36.3 Å² and 78 atoms; the film is strained by +3.4% and −5.0% in the plane and +0.2% along its normal", "values": {"electron_barrier_eV": 0.89, "hole_barrier_eV": 0.97, "work_of_separation_J_per_m2": 1.82, "shortest_distance_across_A": 2.6, "interface_dipole_eV": 2.31}, "standard_errors": {"work_of_separation_J_per_m2": 0.13, "electron_barrier_eV": 0.28, "hole_barrier_eV": 0.28, "interface_dipole_eV": 0.23, "shortest_distance_across_A": 0.14}, "definitions": {"electron_barrier_eV": "The substrate's conduction edge less the Fermi level.", "hole_barrier_eV": "The Fermi level less the substrate's valence edge.", "work_of_separation_J_per_m2": "The energy to part the interface into two relaxed slabs, with the film still strained.", "shortest_distance_across_A": "The shortest distance between an atom of the substrate and one of the film.", "interface_dipole_eV": "How far joining raises the film's levels against the substrate's, from where a common vacuum level puts them.", "standard_errors": "Rough allowances for tied endings, a field in a slab or charge in r²SCAN's bands. They aren't statistical, and leave out the method's own error."}, "search": ["the learned potential PET-MAD, with D3's dispersion, relaxed 96 placings of 6 pairs of endings, and has a work of separation of 1.92 J/m² for this one", "Ca₄As₂O ends, before relaxing and in one cell of its face, in Ca, As at 0.8 Å, Ca at 1.4 Å, As at 2.0 Å", "TaSi₂ ends, before relaxing and in one cell of its face, in Si, TaSi at 0.5 Å, Ta at 1.1 Å, TaSi at 1.7 Å"], "other_endings": ["in the same DFT with TaSi₂ ending in Si, Si at 0.7 Å, TaSi at 1.2 Å, Ta at 1.8 Å, which ranks 0.15 J/m² behind: electron barrier 1.45 eV, hole barrier 0.41 eV, dipole +1.84 eV and work of separation 1.55 J/m²", "in the same DFT with TaSi₂ ending in Si₂, Si at 0.7 Å, TaSi at 1.2 Å, Ta at 1.8 Å, which ranks 0.15 J/m² behind: electron barrier 1.12 eV, hole barrier 0.74 eV, dipole +2.47 eV and work of separation 1.66 J/m²", "another pair of endings ties with the first, in this ranking or in the potential's alone, so its values could have come first"], "bonding": "shortest distance across 2.60 Å (Si–As, the film's atom first); contacts within 1.17 times their covalent radii and 0.7 Å of both atoms' shortest: Si–As 2.8 per nm² at 2.60 Å, Ta–As 2.8 per nm² at 2.75 Å, Si–Ca 8.3 per nm² at 2.87–3.19 Å, Ta–Ca 5.5 per nm² at 3.35–3.42 Å", "structure": {"cell_A": [[4.53, 0.0, 0.0], [-2.265, 8.006, 0.0], [0.0, 0.0, 53.76]], "symbols": "Ca O Ca As Ca As Ca Ca O Ca As Ca As Ca Ca O Ca As Ca As Ca Ca O Ca As Ca As Ca Ca O Ca As Ca As Ca Ca O Ca As Ca As Ca Si Si Si Si Ta Ta Ta Si Si Si Si Si Si Ta Ta Ta Si Si Si Si Si Si Ta Ta Ta Si Si Si Si Si Si Ta Ta Ta Si Si", "substrate_atoms": 42, "positions_from_the_learned_potential_A": [[2.26, 7.58, 7.1], [2.26, 0.14, 7.23], [2.26, 2.12, 8.3], [2.26, 5.04, 8.78], [-0.0, 6.9, 9.19], [-0.0, 1.07, 9.91], [0.0, 3.94, 10.76], [2.26, 6.45, 11.46], [-0.0, 6.46, 11.45], [2.27, 0.93, 12.19], [2.27, 3.75, 13.02], [0.0, 5.77, 13.62], [2.27, 7.78, 14.21], [0.0, 2.6, 15.04], [2.27, 5.13, 15.79], [0.0, 5.13, 15.79], [-0.0, 7.65, 16.53], [2.27, 2.47, 17.37], [0.0, 4.49, 17.96], [2.27, 6.5, 18.56], [0.0, 1.32, 19.39], [2.27, 3.85, 20.13], [0.0, 3.85, 20.13], [-0.0, 6.37, 20.88], [2.27, 1.19, 21.71], [0.0, 3.2, 22.31], [2.27, 5.22, 22.9], [0.0, 0.04, 23.73], [2.27, 2.56, 24.48], [0.0, 2.56, 24.48], [-0.0, 5.09, 25.22], [0.0, 7.91, 26.06], [0.0, 1.92, 26.65], [2.25, 3.94, 27.22], [2.2, 6.79, 28.06], [2.28, 1.27, 28.83], [0.02, 1.4, 28.9], [-0.08, 3.8, 29.37], [-0.2, 6.66, 30.13], [0.15, 0.76, 31.19], [2.49, 2.78, 31.53], [1.67, 5.55, 31.94], [-0.91, 5.67, 46.66], [3.53, 3.21, 46.65], [2.45, 0.69, 46.05], [1.34, 3.72, 45.57], [1.33, 6.38, 45.5], [0.17, 1.48, 44.97], [-0.96, 4.52, 44.27], [-0.93, 7.18, 44.36], [2.43, 2.17, 43.87], [1.26, 7.9, 43.25], [1.26, 5.28, 43.15], [0.21, 2.97, 42.57], [-0.91, 6.0, 42.05], [1.32, 0.66, 42.02], [2.46, 3.72, 41.46], [1.32, 6.79, 40.89], [3.63, 1.45, 40.85], [0.2, 4.45, 40.35], [1.28, 2.16, 39.76], [-0.99, 7.55, 39.66], [2.46, 5.27, 39.08], [3.62, 0.25, 38.58], [3.59, 2.91, 38.57], [0.2, 5.98, 38.0], [1.32, 1.03, 37.39], [1.35, 3.69, 37.39], [2.47, 6.71, 36.87], [-1.0, 4.43, 36.34], [3.53, 1.84, 36.19], [0.21, 7.5, 35.57], [1.34, 2.52, 35.03], [1.3, 5.12, 35.15], [0.19, 0.25, 34.53], [-0.95, 3.41, 33.99], [-0.95, 5.99, 34.01], [2.46, 1.0, 33.37]], "relaxed_positions_A": [[2.26, 7.58, 7.1], [2.26, 0.14, 7.23], [2.26, 2.12, 8.3], [2.26, 5.04, 8.78], [-0.0, 6.9, 9.19], [-0.0, 1.07, 9.91], [0.0, 3.94, 10.76], [2.26, 6.45, 11.46], [-0.0, 6.46, 11.45], [2.27, 0.93, 12.19], [2.27, 3.75, 13.02], [0.0, 5.77, 13.62], [2.27, 7.78, 14.21], [0.0, 2.6, 15.04], [2.27, 5.13, 15.79], [0.0, 5.13, 15.79], [0.0, 7.65, 16.53], [2.27, 2.47, 17.37], [0.0, 4.49, 17.96], [2.27, 6.5, 18.56], [0.0, 1.32, 19.39], [2.27, 3.85, 20.13], [0.0, 3.85, 20.13], [0.0, 6.37, 20.88], [2.27, 1.19, 21.71], [0.0, 3.2, 22.31], [2.27, 5.22, 22.9], [0.0, 0.04, 23.73], [2.27, 2.56, 24.48], [0.0, 2.56, 24.48], [0.0, 5.09, 25.22], [0.0, 7.91, 26.06], [0.0, 1.92, 26.65], [2.25, 3.94, 27.2], [2.21, 6.78, 28.05], [2.28, 1.28, 28.85], [0.02, 1.45, 28.92], [-0.08, 3.83, 29.36], [-0.21, 6.66, 30.14], [0.15, 0.8, 31.22], [2.49, 2.81, 31.56], [1.72, 5.6, 31.93], [-0.92, 5.61, 46.77], [3.52, 3.15, 46.76], [2.44, 0.63, 46.16], [1.33, 3.66, 45.68], [1.32, 6.31, 45.62], [0.16, 1.42, 45.08], [-0.97, 4.46, 44.39], [-0.94, 7.12, 44.47], [2.42, 2.11, 43.98], [1.25, 7.83, 43.37], [1.25, 5.22, 43.26], [0.2, 2.91, 42.69], [-0.92, 5.94, 42.16], [1.31, 0.6, 42.13], [2.45, 3.66, 41.57], [1.31, 6.73, 41.0], [3.62, 1.39, 40.96], [0.19, 4.39, 40.46], [1.27, 2.1, 39.87], [-1.0, 7.49, 39.78], [2.45, 5.2, 39.19], [3.61, 0.22, 38.67], [3.57, 2.87, 38.66], [0.2, 5.95, 38.07], [1.3, 1.01, 37.45], [1.33, 3.66, 37.45], [2.46, 6.7, 36.94], [-1.02, 4.41, 36.41], [3.51, 1.84, 36.25], [0.2, 7.51, 35.64], [1.35, 2.55, 35.06], [1.27, 5.15, 35.23], [0.17, 0.26, 34.6], [-0.94, 3.37, 34.02], [-0.98, 5.98, 34.11], [2.46, 0.99, 33.42]], "largest_force_eV_per_A": 0.065}, "run_times": ["structure search with the learned potential PET-MAD and D3 (78 atoms): 259 s on 16 vCPUs (AMD EPYC).", "r²SCAN+rVV10 potentials and edges of a bulk crystal in our DFT code (7 atoms): 5 s on 16 vCPUs (AMD EPYC).", "HSE06 band edges of a bulk crystal in our DFT code (7 atoms): 9 s on 16 vCPUs (AMD EPYC).", "r²SCAN+rVV10 relaxation of a slab in our DFT code, 7 runs (36 to 78 atoms): 34 to 236 s each on 16 vCPUs (AMD EPYC, Intel Xeon).", "r²SCAN+rVV10 single point of a slab in our DFT code, 7 runs (36 to 78 atoms): 20 to 400 s each on 16 vCPUs (AMD EPYC, Intel Xeon)."]}